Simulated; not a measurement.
{"property": "nucleation of a metal on a surface: a small cluster, flat against heaped", "metal": "Zn", "atoms": 2, "substrate": "TiN(111), with a full layer of F in the places of the next N", "series": ["Zn clusters on TiN(111), with a full layer of F in the places of the next N, by the number of atoms", "Clusters of 2 atoms on TiN(111), with a full layer of F in the places of the next N, by the metal", "Clusters of 2 Zn atoms, by the substrate"], "slab": "The slab was cut from the bulk crystal, with 7 atomic layers, of which 4 are Ti. The lowest 3 are held at the bulk's places. A held layer of O covers its back. Its cell has 108 atoms. The full, ordered layer is an idealised ending.", "method": "Plane-wave PAW DFT, with a dipole correction, a 3×3 k-mesh and 0.15 eV of Gaussian smearing, from which the energies are extrapolated to none. r²SCAN+rVV10 (cutoff 570 eV) chose the structures. RPBE (510 eV) and PBEsol (510 eV) relaxed those again wherever they give a value, with no wider search. All are on r²SCAN+rVV10's lattice. In the DFT code each final energy had a search for lower electronic states with collinear spins, which doesn't try every magnetic order. There is no spin–orbit, zero-point or thermal term, and no vibrations were calculated. The free atom is in each method's lowest state, which needn't be the real atom's.", "search": "The learned potentials PET-MAD-S v1.6.0 and PET-OMat-S v1.0.0 (with D3) and a third one relaxed 350 random, grown and altered starts, and any that split or came within 4.3 Å of its periodic image was dropped. r²SCAN+rVV10 at 450 eV on a 2×2 k-mesh shifted off Γ began to relax 7 of their low structures, and went on with 4, of which 2 had the full settings. A potential also chose some of the relaxations' steps, but every structure here ends on DFT's own forces (at most 0.06 eV/Å, or 0.08 in the other relaxed methods).", "definitions": "A cluster is heaped if an atom sits on top of others, or stands over 1.2 Å above one and clearly further from the slab, so an upright one counts. Any other is called flat, and can be tilted, puckered or even three-dimensional. Either may be a saddle. One under which a bond of the slab has parted counts apart, as reacted. Reactions, alloying and defects weren't searched for. But for their difference, the energies are of the lower of flat and heaped, and a positive binding is a gain.", "known_errors": "This method missed our own marks against measurements. In r²SCAN+rVV10, dimers' binding on metals had a median error of 47% (0.09 eV; always guessing the measured median gives 34%), too strong in 6 of 14, with the right sign in 10 of 11 changes over 0.1 eV. Lone atoms' binding, nearly all on metals, had a median error of 26% (0.53 eV; always guessing the measured median gives 15%), too strong in 21 of 26, with the right sign in 48 of 62 changes over 0.1 eV. Whether the flat cluster of six is the lower gave the observed wetting in 50 of 59 pairs, and wrongly said 'wets' in 9 and 'does not wet' in 0, while guessing that metals alone are wetted gets 50. No nitride, silica or passivated face was among these. A search of twice the effort from another seed, on 25 random pairs of this sort, ended over 0.1 eV lower for 8 of 129 structures and as much higher for 1 (by at most 1.2 eV, or 11% of that one's binding against free atoms). It found 6 forms that the first hadn't, and missed 3. With a denser mesh (and a metal one layer thicker) or a wider sheet, the binding per atom of 12 clusters of four against free atoms moved by at most 0.09 eV (2%). Heaped less flat moved by at most 0.11 eV (10% of its mean size), but for one case whose new search missed the lowest heap, by 2.0 eV.", "energies_eV": {"binding per atom, against lone adatoms": {"r²SCAN+rVV10": 0.05, "RPBE": -0.01, "PBEsol": 0.07}, "binding of the last atom, against a lone adatom": {"r²SCAN+rVV10": 0.1, "RPBE": -0.01, "PBEsol": 0.13}, "energy per atom over the bulk metal": {"r²SCAN+rVV10": 1.52, "RPBE": 0.72, "PBEsol": 1.5}, "binding per atom, against free atoms": {"r²SCAN+rVV10": 0.17, "RPBE": 0.02, "PBEsol": 0.09}}, "agreement_on_the_sign": {"binding per atom, against lone adatoms": "too close to tell, as a value is within 0.04 eV of zero"}, "forms_not_found": {"heaped": "The potentials' search gave no heaped structure, so DFT tried none."}, "structures_in_r²SCAN+rVV10": {"surface_cell_ang": [[10.35, 0.0], [-5.17, 8.96]], "flat": {"shape": "a line", "raised_atoms": 0, "distances_between_neighbours_ang": [2.94], "each_atom's_nearest_in_the_slab_ang": ["F 3.19, F 3.42, F 3.60", "F 3.28"], "heights_over_the_clean_slab's_highest_atom_but_H_ang": [2.89, 2.91], "largest_move_of_a_slab_atom_but_H_ang": 0.04, "bader_charge_e": 0.07, "atoms'_Hirshfeld_moments_muB": [0.0, 0.0], "moment_of_the_cell_muB": 0.0, "work_function_eV": 4.37, "binding_within_the_cluster_lifted_off_and_frozen_eV": 0.08, "binding_of_that_frozen_cluster_to_the_slab_eV": 0.25, "distance_to_its_periodic_image_ang": 7.8, "atoms_from_its_middle_ang": ["Zn 0.15 -1.46 -0.01", "Zn -0.15 1.46 0.01"], "nearest_slab_atoms_ang": ["F 1.40 -1.65 -2.93", "F 1.39 1.33 -2.89", "F -1.19 2.82 -2.89", "F -1.19 -0.15 -2.88", "F -1.19 -3.16 -2.89"]}}, "lone_adatom": {"binding_against_the_free_atom_eV": {"r²SCAN+rVV10": 0.11, "RPBE": 0.02, "PBEsol": 0.02}, "in_r²SCAN+rVV10": {"each_atom's_nearest_in_the_slab_ang": ["F 3.38"], "heights_over_the_clean_slab's_highest_atom_but_H_ang": [2.92], "largest_move_of_a_slab_atom_but_H_ang": 0.04, "bader_charge_e": 0.04, "atoms'_Hirshfeld_moments_muB": [0.0], "moment_of_the_cell_muB": 0.0, "work_function_eV": 4.33}}, "free_atom's_unpaired_electrons": {"r²SCAN+rVV10": 0.0, "RPBE": 0.0, "PBEsol": 0.0}, "bulk_metal_cohesive_energy_eV": {"r²SCAN+rVV10": 1.69, "RPBE": 0.74, "PBEsol": 1.58}, "clean_slab_in_r²SCAN+rVV10": {"work_function_eV": 4.28}, "run_times": ["relaxations with a learned potential, and not DFT, 4 runs (109 to 110 atoms): 1 to 12 s each on one shared H100.", "search for a cluster's structures on the learned potential PET-MAD-S v1.6.0, 2 runs (109 to 110 atoms): 205 to 427 s each on 8 vCPUs (AMD EPYC).", "search for a cluster's structures on the learned potential PET-OMat-S v1.0.0, 2 runs (109 to 110 atoms): 146 to 206 s each on 8 vCPUs (AMD EPYC, Intel Xeon).", "r²SCAN+rVV10 points of a first look at a cluster (first steps chosen on PET-MAD-S v1.6.0, corrected to them), in the DFT code, 7 runs (109 to 110 atoms): 16 to 27 s each on one H100.", "r²SCAN+rVV10 points of a first look at a cluster (first steps chosen on PET-OMat-S v1.0.0, corrected to them), in the DFT code, 6 runs (109 to 110 atoms): 14 to 20 s each on one H100.", "r²SCAN+rVV10 points that relax a cluster (first steps chosen on PET-MAD-S v1.6.0, corrected to them), in the DFT code, 2 runs (109 to 110 atoms): 16 to 25 s each on one H100.", "r²SCAN+rVV10 points that relax a cluster, with the search for lower states (first steps chosen on PET-MAD-S v1.6.0, corrected to them), in the DFT code, 3 runs (109 to 110 atoms): 57 to 74 s each on one H100.", "r²SCAN+rVV10 points that relax a cluster, with the search for lower states (first steps chosen on PET-OMat-S v1.0.0, corrected to them), in the DFT code (110 atoms): 49 s on one H100.", "RPBE points that relax a cluster, with the search for lower states (first steps chosen on PET-MAD-S v1.6.0, corrected to them), in the DFT code, 2 runs (109 to 110 atoms): 42 to 44 s each on one H100.", "PBEsol points that relax a cluster, with the search for lower states (first steps chosen on PET-MAD-S v1.6.0, corrected to them), in the DFT code, 2 runs (109 to 110 atoms): 39 to 62 s each on one H100.", "r²SCAN+rVV10 single points of a cluster lifted off its slab, with the search for lower states, in the DFT code (2 atoms): 13 s on one H100.", "r²SCAN+rVV10 relaxation of a clean slab (108 atoms): 663 s on 16 vCPUs (AMD EPYC).", "test of whether clusters break a slab's bonds, on the learned potential PET-MAD-S v1.6.0 (112 atoms): 166 s on 4 vCPUs (AMD EPYC).", "test of whether clusters break a slab's bonds, on the learned potential PET-OMat-S v1.0.0 (112 atoms): 144 s on 4 vCPUs (AMD EPYC).", "drawing of a cluster's random starts, 14 runs (109 to 114 atoms): 3 to 5 s each on 4 vCPUs (AMD EPYC, Intel Xeon).", "r²SCAN+rVV10 points of a first look at a cluster, in the DFT code, 2 runs (109 atoms): 11 s each on one H100.", "RPBE relaxation of a clean slab, 2 runs (108 atoms): 31 to 391 s each on 16 vCPUs (AMD EPYC).", "PBEsol relaxation of a clean slab, 2 runs (108 atoms): 29 to 458 s each on 16 vCPUs (AMD EPYC).", "r²SCAN+rVV10 single point of a clean slab, with the search for lower states, in the DFT code (108 atoms): 564 s on 16 vCPUs (AMD EPYC).", "r²SCAN+rVV10 states of a free atom in the DFT code (1 atoms): 24 s on 8 vCPUs (AMD EPYC).", "r²SCAN+rVV10 relaxation of a bulk metal in the DFT code (2 atoms): 16 s on 8 vCPUs (AMD EPYC).", "RPBE single point of a clean slab, with the search for lower states, in the DFT code (108 atoms): 277 s on 16 vCPUs (AMD EPYC).", "RPBE states of a free atom in the DFT code (1 atoms): 15 s on 8 vCPUs (AMD EPYC).", "RPBE relaxation of a bulk metal in the DFT code (2 atoms): 10 s on 8 vCPUs (AMD EPYC).", "PBEsol single point of a clean slab, with the search for lower states, in the DFT code (108 atoms): 286 s on 16 vCPUs (AMD EPYC).", "PBEsol states of a free atom in the DFT code (1 atoms): 13 s on 8 vCPUs (AMD EPYC).", "PBEsol relaxation of a bulk metal in the DFT code (2 atoms): 9 s on 8 vCPUs (AMD EPYC)."]}